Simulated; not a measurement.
{"formula": "Ba3Pd3Ge", "space_group": "Cmcm", "property": "plasma frequency and Fermi velocity", "method": {"name": "r²SCAN", "program": "The DFT code and BoltzTraP2 26.3.1", "known_error": "In our tests on 28 metals, its plasma frequencies missed the measured ones by 13% in the median and were mostly too high, most of all in the magnets Fe and FeSn, at 1.7 and 2.6 times the measured."}, "notes": ["BoltzTraP2 interpolated the bands from 283 irreducible k-points. The sums over the Fermi surface are at 300 K, without spin–orbit coupling. The plasma frequency is Drude's, unscreened. All electrons are taken to have one mean free path λ, which isn't calculated. Correlations that make electrons heavier are left out."], "values": {"plasma_frequency_eV": 2.2, "rms_fermi_velocity_1e5_m_per_s": 2.7, "resistivity_times_mean_free_path_1e-16_ohm_m2": 30.5, "lowest_plasma_frequency_eV": 1.51, "highest_plasma_frequency_eV": 2.97, "resistivity_times_mean_free_path_along_best_axis_1e-16_ohm_m2": 19.0, "resistivity_times_mean_free_path_along_worst_axis_1e-16_ohm_m2": 50.0}, "structure": {"cell": {"a": 4.422, "b": 11.634, "c": 14.997}, "sites": [["Ba", "4c", 0, 0.0085, 0.25], ["Ba", "8f", 0, 0.2731, 0.6028], ["Pd", "4c", 0, 0.3174, 0.25], ["Pd", "8f", 0, 0.4409, 0.0816], ["Ge", "4a", 0, 0, 0]], "relaxed_in": "r²SCAN", "starting_structure": "a guess, made by putting other elements into a known structure and scaling its cell"}, "ground_state": {"method": "r²SCAN", "program": "dft", "energy_above_hull_meV_per_atom": 89, "magnetic_order": "none"}, "notes_on_the_results": {"notes": ["The plasma frequency is 2.97 eV along a, 1.84 along c and 1.51 along b, with a root mean square of 2.20. On their own k-mesh, these sums have 0.70 states per eV and atom at the Fermi level.", "The resistivity times λ is 19.0 × 10⁻¹⁶ Ω m² along a, 38.6 along c and 50.0 along b, with a harmonic mean of 30.5."]}, "run_times": {"this_property": ["r²SCAN single point with band energies, 5 runs (14 atoms, 180 k-points): from 22 s (bands at 50 k-points) to 85 s (bands at 320 k-points) on 16 vCPUs, summing to 4.5 min.", "BoltzTraP2, band interpolation and Boltzmann transport, 3 runs (14 atoms, 8 bands): from 3 s (50 irreducible k-points) to 5 s (283 irreducible k-points) on 4 vCPUs (AMD EPYC), summing to 12 s.", "Together these used 73 vCPU-minutes."]}}